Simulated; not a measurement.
{"material": "amorphous Si₅₇Ta₂₀Mg₁₅Al₈ oxynitride with 26% N", "family": "silicate, aluminate and oxynitride glasses", "design": {"Al": 8, "Mg": 15, "Sr": 0, "La": 0, "Y": 0, "Sc": 0, "Ta": 20, "Ti": 0, "nitrogen": 26}, "nominal_atomic_percent": {"Si": 21.19, "Ta": 7.43, "Mg": 5.58, "Al": 2.97, "O": 46.49, "N": 16.34}, "method": "One small cell of this glass, which a learned potential quenched from the melt. r²SCAN in the DFT code relaxed the atoms without spin, in a cell whose volume the potential had set, and HSE06 was run on the result. A gap lies between a cell's highest filled and lowest empty levels at Γ, so tail and defect states count. The formation energy is from the elements' crystals and O₂ and N₂ molecules, with no correction. The quench is many orders of magnitude faster than any real melt's, and the glass has no hydrogen or pores, so a deposited film may be denser or lighter. This composition may crystallise, unmix or lose nitrogen when it is really melted.", "check_against_measurements": "None of these values has been checked against measurements.", "atoms_in_the_cell": {"Al": 3, "Mg": 4, "N": 13, "O": 38, "Si": 17, "Ta": 6}, "shows_crystalline_order": false, "formation_energy_ev_per_atom": -2.398, "r2scan_gap_ev": 3.164, "hse06_gap_ev": 4.086, "relaxation": {"converged": true, "steps": 8, "energy_change_ev": -0.265, "largest_force_left_ev_per_angstrom": 0.039}, "structure_from_the_learned_potential": {"cubic_cell_side_angstrom": 10.266, "positions_angstrom": {"Al": [[10.193, 6.114, 5.471], [4.805, 5.493, 5.733], [7.679, 6.772, 6.885]], "Mg": [[7.024, 8.003, 2.498], [5.73, 2.528, 2.396], [2.758, 7.624, 6.885], [2.734, 7.667, 0.502]], "N": [[3.622, 6.014, 10.25], [0.052, 9.692, 4.782], [3.105, 9.458, 3.735], [5.295, 4.326, 4.212], [4.617, 4.143, 8.923], [3.263, 9.828, 0.561], [2.332, 1.864, 5.112], [5.839, 0.74, 1.435], [7.636, 3.494, 2.494], [4.148, 1.488, 8.121], [0.144, 4.727, 9.612], [7.295, 9.116, 0.001], [8.826, 9.001, 2.273]], "O": [[0.032, 3.151, 1.493], [8.57, 5.908, 8.12], [4.047, 3.766, 6.305], [5.204, 9.51, 8.565], [8.873, 7.503, 5.762], [5.155, 8.519, 2.763], [5.385, 4.17, 1.219], [9.344, 7.249, 0.106], [6.943, 6.041, 2.578], [6.581, 5.711, 5.993], [9.723, 9.665, 7.393], [1.016, 6.373, 4.178], [4.075, 7.033, 4.951], [9.428, 1.365, 3.097], [6.349, 0.668, 6.58], [2.985, 6.999, 2.569], [7.164, 8.272, 7.552], [2.797, 9.612, 6.633], [5.838, 6.919, 9.252], [7.826, 5.051, 0.226], [1.461, 0.654, 8.709], [7.558, 2.65, 5.294], [2.143, 3.261, 8.056], [6.748, 1.245, 9.095], [3.697, 1.973, 2.589], [8.311, 1.527, 0.749], [2.541, 3.634, 0.617], [1.134, 5.571, 1.67], [2.655, 4.415, 3.551], [9.836, 9.853, 9.998], [0.87, 7.539, 6.431], [5.411, 1.564, 4.289], [4.14, 6.269, 7.304], [0.296, 4.725, 6.554], [2.611, 8.221, 8.806], [9.663, 1.941, 8.258], [7.663, 0.038, 4.42], [8.875, 5.204, 4.669]], "Si": [[8.923, 2.415, 1.964], [6.946, 4.806, 1.55], [4.557, 5.931, 8.847], [1.941, 5.788, 3.064], [1.002, 4.234, 0.774], [8.93, 8.78, 0.585], [10.138, 0.384, 8.614], [7.039, 0.596, 0.304], [3.876, 7.926, 3.621], [9.017, 5.807, 9.653], [3.776, 3.139, 7.826], [9.09, 10.093, 3.56], [3.97, 4.407, 0.265], [6.766, 1.213, 5.124], [9.986, 8.67, 6.136], [6.429, 8.399, 8.948], [5.669, 0.789, 8.012]], "Ta": [[7.272, 4.343, 4.436], [2.004, 0.028, 5.08], [3.696, 2.99, 4.314], [3.1, 10.038, 8.873], [0.353, 3.623, 7.995], [4.17, 0.124, 2.129]]}}, "structure_relaxed_by_dft": {"cubic_cell_side_angstrom": 10.266, "positions_angstrom": {"Al": [[10.206, 6.095, 5.518], [4.785, 5.492, 5.703], [7.676, 6.774, 6.844]], "Mg": [[7.002, 7.936, 2.567], [5.733, 2.52, 2.454], [2.776, 7.644, 6.869], [2.856, 7.725, 0.542]], "N": [[3.67, 6.056, 10.261], [0.064, 9.684, 4.788], [3.094, 9.496, 3.725], [5.264, 4.257, 4.235], [4.605, 4.174, 8.914], [3.311, 9.844, 0.584], [2.321, 1.896, 5.161], [5.86, 0.74, 1.488], [7.642, 3.451, 2.454], [4.158, 1.502, 8.089], [0.136, 4.715, 9.61], [7.283, 9.136, 10.244], [8.785, 8.988, 2.283]], "O": [[0.038, 3.117, 1.474], [8.548, 5.881, 8.087], [4.011, 3.778, 6.307], [5.241, 9.54, 8.519], [8.885, 7.509, 5.742], [5.13, 8.49, 2.747], [5.37, 4.146, 1.22], [9.267, 7.241, 0.084], [6.956, 5.947, 2.614], [6.558, 5.754, 5.923], [9.785, 9.626, 7.422], [0.969, 6.407, 4.18], [4.035, 7.04, 4.937], [9.462, 1.34, 3.093], [6.432, 0.767, 6.594], [2.927, 7.023, 2.571], [7.225, 8.293, 7.528], [2.724, 9.634, 6.638], [5.848, 6.94, 9.17], [7.788, 5.059, 0.192], [1.49, 0.61, 8.794], [7.537, 2.672, 5.15], [2.157, 3.232, 8.128], [6.725, 1.301, 9.131], [3.685, 2.019, 2.577], [8.338, 1.48, 0.745], [2.549, 3.662, 0.62], [1.066, 5.552, 1.691], [2.585, 4.435, 3.572], [9.848, 9.817, 10.016], [0.869, 7.495, 6.481], [5.366, 1.494, 4.276], [4.122, 6.265, 7.287], [0.347, 4.684, 6.577], [2.747, 8.238, 8.804], [9.706, 1.901, 8.26], [7.647, 0.043, 4.391], [8.865, 5.168, 4.791]], "Si": [[8.94, 2.371, 1.96], [6.945, 4.751, 1.521], [4.551, 5.957, 8.824], [1.884, 5.813, 3.07], [0.998, 4.219, 0.787], [8.893, 8.778, 0.595], [10.168, 0.353, 8.636], [7.027, 0.605, 0.314], [3.832, 7.953, 3.62], [8.995, 5.797, 9.624], [3.798, 3.147, 7.817], [9.098, 10.078, 3.578], [3.974, 4.436, 0.256], [6.75, 1.226, 5.082], [10.015, 8.651, 6.141], [6.451, 8.422, 8.901], [5.689, 0.835, 7.997]], "Ta": [[7.248, 4.392, 4.368], [2.001, 0.072, 5.082], [3.643, 2.999, 4.293], [3.141, 10.051, 8.91], [0.386, 3.595, 8.012], [4.189, 0.157, 2.158]]}}, "run_times": ["a learned potential's quench at 7 K/ps in LAMMPS, 4 melts to a run, 4 runs (399 to 401 atoms): 3,219 to 3,299 s each on 4 vCPUs (Intel Xeon).", "a learned potential's quench of 6 small cells in LAMMPS (81 atoms): 218 s on 4 vCPUs (AMD EPYC).", "r²SCAN relaxation, 6 runs (78 to 83 atoms): 53 to 82 s each on 16 vCPUs (Intel Xeon).", "r²SCAN single point, 6 runs (78 to 83 atoms): 8 to 13 s each on 16 vCPUs (Intel Xeon).", "HSE06 single point, 6 runs (78 to 83 atoms): 18 to 49 s each on 16 vCPUs (Intel Xeon)."]}